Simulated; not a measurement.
{"formula": "RaSn2Cl6", "space_group": "C2/m", "property": "orbital make-up of the electronic states", "method": {"name": "r²SCAN+rVV10, with Löwdin's projections of the states", "program": "our DFT code", "known_error": "In our tests on 61 crystals, our DFT code and VASP agreed within 0.05 eV on a centre and 1 point on a share nine times in ten, but another choice of orbitals often changes a share by 10 to 60% of itself, and typically moves a centre by 0.1 eV, or by 0.3 for an early metal's d and 0.7 for a metal's p."}, "notes": ["Our DFT code projects the states on free atoms' orbitals, made orthogonal by Löwdin's method, and our own script averages over energy, so counts and shares are approximate.", "A shell's centre is the mean energy of the middle 80% of its filled states, over all its element's atoms, and its marks are the means around their 10% and 90% points. Its count includes its share of the bonds, so a formally empty shell has one too.", "Energies are from the valence-band top, and states are counted down to −17 eV. A shell may have gaps between its marks, so its centre is a mean and needn't be a level. Weight in a distant band can pull a mark far out, and the centre too.", "The shares of the highest filled and the lowest empty state are means over any states that are degenerate with them. Those within 0.3 eV can differ, since a flatter band nearby can outweigh that state.", "The rest of the states lies in shells that aren't named, such as most elements' outer s, or in no orbital, as between the atoms. Most metals' empty p shells aren't projected on, so their neighbours' counts and shares take in part of that weight.", "The empty d shell of Ra is projected on for the shares, and not for the counts.", "The d shell of Ra is wide enough to take in part of the neighbours' states, so its weight in the filled states can be too high.", "These states are calculated without spin–orbit coupling, which would split Sn 5p.", "The remaining notes are on the crystal's structure and ground state.", "Nearly all the compounds of Ra from which the hull is built are copies of like elements' compounds, so a missing competing phase is likelier than usual.", "The gap of a halide in r²SCAN+rVV10 is typically 25 to 35% too narrow, by our tests."], "structure": {"cell": {"a": 10.871, "b": 5.471, "c": 9.932, "beta": 113.02}, "sites": [["Ra", "2a", 0, 0, 0], ["Sn", "4i", 0.2185, 0, 0.6513], ["Cl", "4i", -0.0058, 0, 0.6717], ["Cl", "4i", 0.298, 0, 0.2981], ["Cl", "4i", 0.3237, 0, 0.939]], "relaxed_in": "r²SCAN+rVV10", "starting_structure": "a guess, made by putting other elements into another crystal's structure, with its cell estimated from like compounds, by learned potentials and a fit to DFT's volumes"}, "values": {"filled_shells": {"Sn 5s": {"electrons_per_atom": 1.9, "centre_eV": -4.29, "lower_mark_eV": -8.0, "upper_mark_eV": -0.2}, "Sn 5p": {"electrons_per_atom": 1.4, "centre_eV": null, "lower_mark_eV": null, "upper_mark_eV": -0.6}, "Cl 3p": {"electrons_per_atom": 5.5, "centre_eV": -2.21, "lower_mark_eV": -4.0, "upper_mark_eV": -0.9}}, "shares_within_0.3_eV_of_the_valence_band_top_percent": {"Cl 3p": 61, "Sn 5s": 26, "Sn 5p": 11, "the rest": 1}, "shares_within_0.3_eV_of_the_conduction_band_bottom_percent": {"Sn 5p": 74, "Cl 3p": 11, "Ra 6d": 2, "Sn 5s": 2, "the rest": 12}, "shares_of_the_highest_filled_state_percent": {"Cl 3p": 61, "Sn 5s": 28, "Sn 5p": 10, "the rest": 1}, "shares_of_the_lowest_empty_state_percent": {"Sn 5p": 76, "Cl 3p": 10, "Sn 5s": 1, "Ra 6d": 1, "the rest": 12}}, "ground_state": {"method": "r²SCAN+rVV10", "program": "our DFT code", "energy_above_hull_meV_per_atom": 40, "magnetic_order": "none"}, "notes_on_the_results": {"notes": ["Part of Sn 5p lies far down, among the s bands, which pull its lower mark down to −14.6 eV, and can pull its centre too, which comes out at −4.35 eV, so neither is given as a value."]}, "run_times": {"this_property": ["Our DFT code, r²SCAN+rVV10 single point with density of states, 2 runs (9 atoms, 5×5×5 k-mesh, 12×12×12 k-mesh for the density of states): 48 to 55 s each on 16 vCPUs (Intel Xeon).", "Of these, the runs added for the analysis of the shells (methods run: r²SCAN+rVV10) used 13 vCPU-minutes.", "Of these, the runs added for the analysis of the band edges (methods run: r²SCAN+rVV10) used 15 vCPU-minutes.", "A calculation may also rest on runs that weren't added for it."]}}